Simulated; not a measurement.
{"material": "P-6m2 WN(0001) on Fd-3m Gd₂Sn₂O₇(110)", "family": "metals on semiconductors and insulators", "design": {"substrate": "Gd2Sn2O7", "film": "WN", "fit": 1}, "method": "One abrupt interface between two stoichiometric slabs in vacuum, at 0 K, with the film strained to the substrate. Indices are on the axes of each space group's standard setting. Each crystal was relaxed beforehand in r²SCAN+rVV10 in VASP. The learned potential PET-MAD ranked its faces and endings, and with D3 chose the arrangement, and but for magnetic metals and some other magnets set the film's thinning and inner displacements and each slab's far face, which DFT holds as they are. r²SCAN+rVV10 in our DFT code (PAW, 480 eV, dipole correction) relaxed up to 6 Å on each side of the interface, and the same atoms of each slab alone, for up to three pairs of endings. The values are those of the pair with the highest work of separation less the cost of its two cuts, which is the potential's less what the bare slabs gain in DFT. Band edges are those of the unstrained bulk crystals in HSE06, plus any spin–orbit shift from r²SCAN in VASP, lined up by the atoms' potentials in each slab's middle, and followed to the interface along any field there.", "check_against_measurements": {"summary": "The barriers were compared with published measurements on 249 pairs, whatever face was measured and with a pair's two barriers related by its measured gap, and were 0.45 eV off for electrons and 0.53 for holes (root mean square), with the largest misses on wide gaps. Their differences between two substrates under one metal beat predicting none, though for electrons only narrowly without the gaps of over 5 eV, but those between two metals on one substrate didn't: they were 0.44 eV off against 0.38, though 70% of those measured at 0.2 eV or more had the right sign. The works were compared with those of 62 pairs, mostly from liquid drops on ceramics or glass and then raised by 28% (the median by which the solid metals' calculated surface energies exceed their liquids' measured surface tensions), and were 0.76 J/m² too high on average, most of all on nitrides, SiC and diamond, and their differences were worse than predicting none (1.04 against 0.54 J/m²). The dipole is unchecked. Where two metals' barriers were calculated to differ by 0.65 eV or more, the measured difference was typically a third of that, so a ranking of metals is the calculation's, and may not hold in real contacts. The 25 electron barriers that were calculated at 0.6 eV or less, with 1.5 eV or more for holes, were 0.5 eV too low on average. About a fifth of the library was added after this comparison: most of its magnets, ordered alloys and semimetals, every crystal of over 24 atoms, and those with Pr, Nd or a noble gas. Eleven electron barriers with those metals, seven of them Cr's, were then 0.77 eV off, or 0.43 without Cr on BN, which was 2.2 eV too low. Three more were stopped unfinished.", "properties": {"electron barrier": {"bar": "missed, with an error in a change of substrate of 0.63 eV, against a bar of 0.40 and 1.31 for predicting no change", "least_change_taken_as_resolved": "0.65 eV"}, "hole barrier": {"bar": "missed, with an error in a change of substrate of 0.80 eV, against a bar of 0.40 and 1.71 for predicting no change", "least_change_taken_as_resolved": "0.8 eV"}}, "failed": {"a barrier's change between two metals on one substrate": "an error of 0.44 eV, against a bar of 0.40 and 0.38 for predicting no change", "work of separation": "an error in a change of 1.04 J/m², against a bar of 0.45 and 0.54 for predicting no change"}}, "known_limit": "Against measurements of liquid metals on crystals with a gap, this method's works of separation did worse than predicting no change. They are those of ideal, clean faces, and can be many times the measured ones, above all on diamond, SiC and nitrides. Where our DFT code holds a lanthanide's 4f shell in the core, it uses pslibrary's PAW files with an added f projector. That projector was set by agreement with VASP, so a repeat in VASP isn't wholly independent.", "warnings": ["The 4f electrons of Gd are held in the core, as for a trivalent atom, by pslibrary's PAW files with an added f projector that was set by agreement with VASP.", "Nothing tests how far the two crystals would react in time, or whether this interface could be grown. Other faces, endings or oxygen contents can give very different values."], "caution": "Some of these results are doubtful; see the notes after them.", "substrate": {"formula": "Gd2Sn2O7", "space_group": "Fd-3m", "lattice_lengths_A": [10.43, 10.43, 10.43], "face": "(110)", "cells_in_the_ending": 1, "outer_planes_before_relaxing": "GdSnO₂, O₂ at 0.6 Å, Gd₂Sn₂O₆ at 2.1 Å (the cut goes through a plane of Gd₂Sn₂O₄, and leaves it partly filled, with GdSnO₂)", "on_the_relaxed_bare_face": "each element's outermost atom lies at a depth of 0.0 Å for O, 0.3 Å for Sn and 0.3 Å for Gd", "hse06_gap_eV": 4.56, "r2scan_rvv10_gap_without_spin_orbit_coupling_eV": 3.6, "spin_orbit_coupling_included": true, "bare_ionisation_energy_eV": 7.09, "bare_electron_affinity_eV": 2.53}, "film": {"formula": "WN", "space_group": "P-6m2", "lattice_lengths_A": [2.845, 2.845, 2.888], "face": "(0001)", "cells_in_the_ending": 1, "outer_planes_before_relaxing": "W, N at 1.4 Å, W at 2.9 Å", "on_the_relaxed_bare_face": "each element's outermost atom lies at a depth of 0.0 Å for W and 1.4 Å for N", "note": "The lattice lengths are the unstrained crystal's, and the bare levels the strained film's.", "bare_work_function_eV": 5.33}, "fit": "11 cells of WN(0001) on 1 of Gd₂Sn₂O₇(110), with [41-50] along [1-10], in 76.9 Å² and 198 atoms; the film is strained by +3.1% and −3.3% in the plane and +0.2% along its normal", "values": {"electron_barrier_eV": 0.95, "hole_barrier_eV": 3.61, "work_of_separation_J_per_m2": 1.99, "shortest_distance_across_A": 1.73, "interface_dipole_eV": 1.85}, "standard_errors": {}, "definitions": {"electron_barrier_eV": "The substrate's conduction edge less the Fermi level.", "hole_barrier_eV": "The Fermi level less the substrate's valence edge.", "work_of_separation_J_per_m2": "The energy to part the interface into two relaxed slabs, with the film still strained.", "shortest_distance_across_A": "The shortest distance between an atom of the substrate and one of the film.", "interface_dipole_eV": "How far joining raises the film's levels against the substrate's, from where a common vacuum level puts them."}, "search": ["the learned potential PET-MAD, with D3's dispersion, relaxed 32 placings of 2 pairs of endings, and has a work of separation of 1.76 J/m² for this one", "Gd₂Sn₂O₇ ends, before relaxing and in one cell of its face, in GdSnO₂, O₂ at 0.6 Å, Gd₂Sn₂O₆ at 2.1 Å (the cut goes through a plane of Gd₂Sn₂O₄, and leaves it partly filled, with GdSnO₂)", "WN ends, before relaxing and in one cell of its face, in W, N at 1.4 Å, W at 2.9 Å", "the potential has no spin, and was given Y in place of Gd"], "other_endings": ["in the same DFT with WN ending in N, W at 1.4 Å, N at 2.9 Å, which ranks 0.99 J/m² behind: electron barrier 2.87 eV, hole barrier 1.69 eV, dipole +1.71 eV and work of separation 0.98 J/m², with a bare work function of 7.11 eV for WN and N–O nearest across (its joined cell's furthest atom, of O, moved 0.72 Å)"], "bonding": "shortest distance across 1.73 Å (W–O, the film's atom first); contacts within 1.17 times their covalent radii and 0.7 Å of both atoms' shortest: W–O 2.6 per nm² at 1.73–1.77 Å, W–Sn 2.6 per nm² at 2.73–3.31 Å, W–Gd 2.6 per nm² at 3.13–3.69 Å", "structure": {"cell_A": [[7.375, 0.0, 0.0], [0.0, 10.43, 0.0], [0.0, 0.0, 44.8]], "symbols": "O O Gd Sn O O Gd Gd Sn Sn O O O O O O O O O O Gd Gd Sn Sn O O O O Gd Gd Sn Sn O O O O O O O O O O Gd Gd Sn Sn O O O O Gd Gd Sn Sn O O O O O O O O O O Gd Gd Sn Sn O O O O Gd Gd Sn Sn O O O O O O O O O O Gd Gd Sn Sn O O O O Gd Gd Sn Sn O O O O O O O O Gd Sn O O N W N W N W N W N W N W N W N W N W N W N W N W N W N W N W N W N W N W N W N W N W N W N W N W N W N W N W N W N W N W N W N W N W N W N W N W N W N W N W N W N W N W N W N W", "substrate_atoms": 110, "positions_from_the_learned_potential_A": [[5.66, 2.61, 6.82], [1.72, 2.61, 6.82], [3.69, 3.91, 7.13], [7.37, 3.71, 7.08], [1.5, 5.18, 7.24], [5.88, 5.18, 7.25], [1.85, 1.31, 8.85], [5.52, 1.32, 8.85], [1.76, 6.42, 8.82], [5.62, 6.42, 8.82], [3.69, 2.79, 8.9], [7.37, 0.16, 8.94], [7.37, 7.39, 8.78], [3.69, 5.89, 8.48], [7.37, 2.98, 8.93], [3.69, 10.33, 8.77], [1.62, 5.19, 10.41], [2.15, 7.84, 10.23], [5.23, 7.84, 10.23], [5.76, 5.19, 10.41], [7.37, 9.18, 10.55], [3.69, 3.81, 10.8], [0.0, 3.9, 10.69], [3.69, 9.18, 10.51], [5.79, 2.62, 10.97], [5.26, 10.4, 10.97], [2.11, 10.4, 10.97], [1.59, 2.62, 10.97], [5.53, 6.52, 12.49], [1.84, 6.52, 12.49], [5.53, 1.3, 12.49], [1.84, 1.3, 12.49], [0.0, 7.82, 12.49], [3.69, 5.21, 12.49], [3.69, 2.21, 12.49], [0.0, 0.4, 12.49], [3.69, 8.22, 12.49], [0.0, 4.82, 12.49], [5.25, 0.0, 14.05], [5.81, 2.61, 14.05], [1.56, 2.61, 14.05], [2.12, 0.0, 14.05], [3.69, 3.91, 14.33], [0.0, 9.13, 14.33], [3.69, 9.13, 14.33], [0.0, 3.91, 14.33], [2.12, 7.82, 14.61], [1.56, 5.21, 14.61], [5.81, 5.21, 14.61], [5.25, 7.82, 14.61], [1.84, 1.3, 16.18], [5.53, 1.3, 16.18], [1.84, 6.52, 16.18], [5.53, 6.52, 16.18], [3.69, 2.61, 16.18], [0.0, 0.0, 16.18], [0.0, 7.43, 16.18], [3.69, 5.61, 16.18], [0.0, 3.0, 16.18], [3.69, 10.03, 16.18], [1.56, 5.21, 17.74], [2.12, 7.82, 17.74], [5.25, 7.82, 17.74], [5.81, 5.21, 17.74], [0.0, 9.13, 18.02], [3.69, 3.91, 18.02], [0.0, 3.91, 18.02], [3.69, 9.13, 18.02], [5.81, 2.61, 18.3], [5.25, 0.0, 18.3], [2.12, 0.0, 18.3], [1.56, 2.61, 18.3], [5.52, 6.55, 19.79], [1.85, 6.55, 19.79], [5.55, 1.29, 19.82], [1.82, 1.29, 19.83], [7.37, 7.81, 19.86], [3.69, 5.24, 19.8], [3.69, 2.21, 19.85], [0.0, 0.38, 19.83], [3.69, 8.22, 19.91], [0.01, 4.8, 19.91], [5.26, 10.4, 21.34], [5.84, 2.61, 21.38], [1.55, 2.59, 21.42], [2.12, 10.41, 21.33], [3.7, 3.8, 21.5], [0.02, 9.18, 21.74], [3.68, 9.17, 21.79], [0.0, 3.91, 21.77], [2.08, 7.87, 22.06], [1.67, 5.18, 21.97], [5.71, 5.19, 21.96], [5.28, 7.88, 22.07], [1.9, 1.29, 23.37], [5.51, 1.27, 23.3], [1.75, 6.48, 23.49], [5.6, 6.49, 23.48], [3.76, 2.91, 23.46], [0.03, 0.19, 23.33], [7.36, 7.4, 23.68], [3.67, 6.27, 24.03], [7.34, 3.03, 23.69], [3.67, 10.32, 23.49], [1.55, 5.05, 24.94], [5.78, 5.11, 24.95], [3.65, 4.25, 25.21], [7.33, 3.93, 25.59], [5.21, 1.41, 25.54], [2.25, 2.21, 25.58], [6.61, 1.53, 37.98], [4.99, 1.23, 36.85], [6.52, 1.58, 35.31], [4.92, 1.28, 33.95], [6.51, 1.57, 32.53], [4.96, 1.26, 31.03], [6.55, 1.57, 29.74], [5.15, 1.23, 27.25], [1.24, 3.43, 37.98], [7.0, 3.13, 36.85], [1.15, 3.47, 35.31], [6.93, 3.17, 33.95], [1.14, 3.48, 32.54], [6.97, 3.14, 31.1], [1.16, 3.47, 29.78], [6.96, 3.12, 28.22], [3.93, 2.48, 37.98], [2.31, 2.18, 36.85], [3.84, 2.53, 35.31], [2.24, 2.22, 33.95], [3.83, 2.53, 32.55], [2.27, 2.22, 31.05], [3.86, 2.54, 29.83], [2.27, 2.04, 27.33], [0.57, 6.27, 37.98], [6.33, 5.98, 36.85], [0.48, 6.32, 35.31], [6.26, 6.02, 33.95], [0.47, 6.32, 32.52], [6.29, 5.98, 31.05], [0.49, 6.31, 29.69], [6.24, 5.97, 28.26], [3.25, 5.33, 37.98], [1.64, 5.03, 36.85], [3.17, 5.37, 35.31], [1.57, 5.07, 33.95], [3.16, 5.38, 32.52], [1.57, 5.05, 31.07], [3.17, 5.33, 29.73], [1.67, 4.98, 28.25], [5.94, 4.38, 37.98], [4.32, 4.08, 36.85], [5.85, 4.42, 35.31], [4.25, 4.12, 33.95], [5.85, 4.43, 32.52], [4.29, 4.09, 31.09], [5.89, 4.37, 29.71], [4.19, 3.95, 28.31], [7.28, 9.12, 37.98], [5.66, 8.82, 36.85], [7.19, 9.16, 35.31], [5.59, 8.86, 33.95], [7.18, 9.17, 32.52], [5.61, 8.84, 31.07], [7.22, 9.15, 29.73], [5.61, 8.91, 28.28], [2.58, 8.17, 37.98], [0.97, 7.87, 36.85], [2.5, 8.21, 35.31], [0.9, 7.91, 33.95], [2.49, 8.22, 32.52], [0.92, 7.89, 31.08], [2.51, 8.2, 29.72], [0.94, 7.9, 28.27], [5.27, 7.22, 37.98], [3.65, 6.92, 36.85], [5.18, 7.27, 35.31], [3.58, 6.97, 33.95], [5.17, 7.27, 32.52], [3.6, 6.94, 31.07], [5.2, 7.23, 29.73], [3.62, 6.92, 28.28], [1.91, 0.59, 37.98], [0.3, 0.29, 36.85], [1.82, 0.63, 35.31], [0.23, 0.33, 33.95], [1.82, 0.63, 32.53], [0.27, 0.32, 31.07], [1.88, 0.63, 29.75], [0.24, 0.32, 28.27], [4.6, 10.07, 37.98], [2.98, 9.77, 36.85], [4.51, 10.11, 35.31], [2.91, 9.81, 33.95], [4.5, 10.11, 32.52], [2.94, 9.79, 31.07], [4.52, 10.11, 29.75], [2.97, 9.91, 28.25]], "relaxed_positions_A": [[5.66, 2.61, 6.82], [1.72, 2.61, 6.82], [3.69, 3.91, 7.13], [7.37, 3.71, 7.08], [1.5, 5.18, 7.24], [5.88, 5.18, 7.25], [1.85, 1.31, 8.85], [5.52, 1.32, 8.85], [1.76, 6.42, 8.82], [5.62, 6.42, 8.82], [3.69, 2.79, 8.9], [7.37, 0.16, 8.94], [7.37, 7.39, 8.78], [3.69, 5.89, 8.48], [7.37, 2.98, 8.93], [3.69, 10.33, 8.77], [1.62, 5.19, 10.41], [2.15, 7.84, 10.23], [5.23, 7.84, 10.23], [5.76, 5.19, 10.41], [7.37, 9.18, 10.55], [3.69, 3.81, 10.8], [0.0, 3.9, 10.69], [3.69, 9.18, 10.51], [5.79, 2.62, 10.97], [5.26, 10.4, 10.97], [2.11, 10.4, 10.97], [1.59, 2.62, 10.97], [5.53, 6.52, 12.49], [1.84, 6.52, 12.49], [5.53, 1.3, 12.49], [1.84, 1.3, 12.49], [0.0, 7.82, 12.49], [3.69, 5.21, 12.49], [3.69, 2.21, 12.49], [0.0, 0.4, 12.49], [3.69, 8.22, 12.49], [0.0, 4.82, 12.49], [5.25, 0.0, 14.05], [5.81, 2.61, 14.05], [1.56, 2.61, 14.05], [2.12, 0.0, 14.05], [3.69, 3.91, 14.33], [0.0, 9.13, 14.33], [3.69, 9.13, 14.33], [0.0, 3.91, 14.33], [2.12, 7.82, 14.61], [1.56, 5.21, 14.61], [5.81, 5.21, 14.61], [5.25, 7.82, 14.61], [1.84, 1.3, 16.18], [5.53, 1.3, 16.18], [1.84, 6.52, 16.18], [5.53, 6.52, 16.18], [3.69, 2.61, 16.18], [0.0, 0.0, 16.18], [0.0, 7.43, 16.18], [3.69, 5.61, 16.18], [0.0, 3.0, 16.18], [3.69, 10.03, 16.18], [1.56, 5.21, 17.74], [2.12, 7.82, 17.74], [5.25, 7.82, 17.74], [5.81, 5.21, 17.74], [0.0, 9.13, 18.02], [3.69, 3.91, 18.02], [0.0, 3.91, 18.02], [3.69, 9.13, 18.02], [5.81, 2.61, 18.3], [5.25, 0.0, 18.3], [2.12, 0.0, 18.3], [1.56, 2.61, 18.3], [5.53, 6.55, 19.85], [1.85, 6.55, 19.85], [5.55, 1.28, 19.83], [1.82, 1.29, 19.85], [7.38, 7.82, 19.86], [3.69, 5.24, 19.82], [3.69, 2.19, 19.85], [0.0, 0.4, 19.81], [3.69, 8.22, 19.9], [0.01, 4.79, 19.91], [5.27, 10.39, 21.34], [5.84, 2.61, 21.38], [1.55, 2.58, 21.44], [2.12, 10.39, 21.34], [3.69, 3.79, 21.54], [0.03, 9.15, 21.79], [3.68, 9.16, 21.8], [0.0, 3.9, 21.79], [2.11, 7.84, 22.06], [1.65, 5.18, 22.0], [5.73, 5.19, 22.0], [5.27, 7.86, 22.06], [1.92, 1.28, 23.47], [5.52, 1.25, 23.35], [1.76, 6.49, 23.53], [5.6, 6.51, 23.52], [3.76, 2.88, 23.49], [0.05, 0.17, 23.38], [7.37, 7.41, 23.6], [3.67, 6.25, 24.03], [7.32, 3.05, 23.71], [3.67, 10.27, 23.49], [1.55, 5.07, 24.97], [5.8, 5.18, 25.01], [3.67, 4.25, 25.27], [7.31, 3.94, 25.61], [5.1, 1.41, 25.56], [2.22, 2.24, 25.61], [6.61, 1.54, 38.0], [4.99, 1.24, 36.87], [6.52, 1.58, 35.33], [4.92, 1.28, 33.97], [6.52, 1.58, 32.52], [4.96, 1.25, 31.06], [6.53, 1.59, 29.75], [5.07, 1.28, 27.29], [1.24, 3.44, 38.0], [7.0, 3.14, 36.87], [1.15, 3.48, 35.33], [6.93, 3.18, 33.97], [1.15, 3.49, 32.56], [6.95, 3.16, 31.1], [1.15, 3.49, 29.8], [6.92, 3.13, 28.19], [3.92, 2.49, 38.0], [2.31, 2.19, 36.87], [3.84, 2.53, 35.33], [2.24, 2.23, 33.97], [3.84, 2.54, 32.56], [2.25, 2.23, 31.06], [3.85, 2.54, 29.88], [2.24, 2.11, 27.38], [0.57, 6.28, 38.0], [6.33, 5.98, 36.87], [0.48, 6.32, 35.33], [6.26, 6.02, 33.97], [0.48, 6.33, 32.53], [6.3, 5.97, 31.06], [0.49, 6.31, 29.6], [6.22, 6.02, 28.23], [3.25, 5.33, 38.0], [1.64, 5.03, 36.87], [3.17, 5.38, 35.33], [1.57, 5.07, 33.97], [3.16, 5.38, 32.52], [1.55, 5.08, 31.09], [3.17, 5.38, 29.69], [1.63, 4.99, 28.26], [5.94, 4.38, 38.0], [4.32, 4.08, 36.87], [5.85, 4.43, 35.33], [4.25, 4.13, 33.97], [5.85, 4.44, 32.54], [4.28, 4.1, 31.12], [5.88, 4.38, 29.66], [4.1, 3.94, 28.36], [7.28, 9.12, 38.0], [5.66, 8.83, 36.87], [7.19, 9.17, 35.33], [5.59, 8.87, 33.97], [7.19, 9.16, 32.52], [5.6, 8.83, 31.07], [7.22, 9.14, 29.68], [5.58, 8.93, 28.29], [2.58, 8.18, 38.0], [0.97, 7.88, 36.87], [2.49, 8.22, 35.33], [0.9, 7.92, 33.97], [2.49, 8.22, 32.53], [0.9, 7.9, 31.08], [2.52, 8.19, 29.72], [0.9, 7.92, 28.27], [5.27, 7.23, 38.0], [3.65, 6.93, 36.87], [5.18, 7.27, 35.33], [3.58, 6.97, 33.97], [5.18, 7.28, 32.55], [3.6, 6.95, 31.07], [5.22, 7.22, 29.69], [3.56, 6.98, 28.28], [1.91, 0.59, 38.0], [0.3, 0.29, 36.87], [1.82, 0.63, 35.33], [0.23, 0.33, 33.97], [1.82, 0.63, 32.54], [0.25, 0.33, 31.1], [1.85, 0.68, 29.74], [0.19, 0.33, 28.31], [4.6, 10.07, 38.0], [2.98, 9.77, 36.87], [4.51, 10.12, 35.33], [2.91, 9.82, 33.97], [4.49, 10.11, 32.55], [2.92, 9.8, 31.08], [4.53, 10.11, 29.76], [2.96, 9.92, 28.3]], "largest_force_eV_per_A": 0.024}, "notes_on_the_results": {"warnings": ["Gd₂Sn₂O₇'s bare levels, and so the dipole, are those of its partly filled plane, and may be far from a real surface's. So may the line-up, where the crystals hardly bond.", "The joined cell has rearranged, moving an atom of O in Gd₂Sn₂O₇ by 1.4 Å, and another search could end elsewhere.", "The crystals have begun to react or mix, and the values include that. These atoms have lost at least half of their shortest bonds to their own crystal, and are bonded to the other: 2 O of Gd₂Sn₂O₇ (from Sn to W) and 2 W of WN (from N to O)."]}, "run_times": ["structure search with the learned potential PET-MAD and D3 (198 atoms): 533 s on 16 vCPUs (AMD EPYC).", "r²SCAN+rVV10 potentials and edges of a bulk crystal in our DFT code (22 atoms): 8 s on 16 vCPUs (AMD EPYC).", "HSE06 band edges of a bulk crystal in our DFT code (22 atoms): 67 s on 60 vCPUs (AMD EPYC).", "r²SCAN+rVV10 relaxation of a slab in our DFT code, 6 runs (110 to 198 atoms): 602 to 5,061 s each on 16 vCPUs (Intel Xeon).", "r²SCAN+rVV10 single point of a slab in our DFT code, 2 runs (198 atoms): 626 to 963 s each on 60 vCPUs (AMD EPYC, Intel Xeon).", "r²SCAN+rVV10 single point of a slab in our DFT code (110 atoms): 619 s on 16 vCPUs (Intel Xeon).", "r²SCAN+rVV10 relaxation of a slab in our DFT code, 2 runs (88 atoms): 82 to 137 s each on 16 vCPUs (Intel Xeon).", "r²SCAN+rVV10 single point of a slab in our DFT code, 2 runs (88 atoms): 33 to 131 s each on 16 vCPUs (Intel Xeon)."]}